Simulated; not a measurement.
{"series": "Adsorption of chlorinating gases on a free monolayer of MoS₂, with one top S in 16 missing", "what_changes": "the gas", "about": "These values are gathered from the members' own records, and the series may have further members that aren't given here. A pair of members is compared in the methods that have both. The methods disagree on it if two put it in opposite orders, each by more than any stated margin, and it's otherwise too close to tell if one is within that margin. Signs are counted likewise. A percentage is null where the mean size is within the margin. Agreement between methods doesn't show that they're right.", "quantities": [{"quantity": "adsorption energy, in eV", "methods_and_checks": ["Plane-wave PAW DFT, with one adsorbate in a periodic slab's cell. A learned potential proposed the poses, r²SCAN+rVV10 relaxed the best, and the other functionals took its lowest structure, which they relaxed again on metals and left as it was elsewhere, so another form may be lower in them. Each value is for the lowest structure found in which the adsorbate stays whole, counted from the clean slab and the free adsorbate, and is negative for binding. A member that reacted in every start, or in effect in its lowest structure, is missing. Reactions weren't searched for and no barrier was calculated, so a member with no remark on a lower product may be only metastable too. Members can also differ in their cell, as each one's coverage shows, and unlike surfaces in their slab's thickness and in how fully they're ended."], "members": [{"member": "HCl", "note": "0.7 per nm²; no bond to the surface; its class is unchecked against measurements", "r²SCAN+rVV10": -0.24, "rev-vdW-DF2": -0.23, "RPBE-D3": -0.3, "HSE06-D3": -0.33, "ωB97M-V": -0.29}, {"member": "Cl2", "note": "0.7 per nm²; no bond to the surface; the search also met a lower product of a reaction, at -2.45 eV in r²SCAN+rVV10; its class is unchecked against measurements", "r²SCAN+rVV10": -0.26, "rev-vdW-DF2": -0.27, "RPBE-D3": -0.23, "HSE06-D3": -0.3, "ωB97M-V": -0.16}, {"member": "BCl3", "note": "0.7 per nm²; no bond to the surface; its class is unchecked against measurements", "r²SCAN+rVV10": -0.4, "rev-vdW-DF2": -0.38, "RPBE-D3": -0.41, "HSE06-D3": -0.58, "ωB97M-V": -0.49}], "agreement": {"margin": 0.05, "all methods": {"on_each_member's_sign": {"agree": 3, "disagree": 0}, "on_each_pair's_order": {"agree": 2, "disagree": 0, "too_close_to_tell": 1}}, "rev-vdW-DF2 against r²SCAN+rVV10": {"on_each_member's_sign": {"agree": 3, "disagree": 0}, "on_each_pair's_order": {"agree": 2, "disagree": 0, "too_close_to_tell": 1}, "mean_difference": 0.00667, "mean_absolute_difference_as_percent_of_the_mean_size": 4.4, "mean_absolute_difference_in_changes_between_members_as_percent_of_their_mean_size": 18.8}, "RPBE-D3 against r²SCAN+rVV10": {"on_each_member's_sign": {"agree": 3, "disagree": 0}, "on_each_pair's_order": {"agree": 2, "disagree": 0, "too_close_to_tell": 1}, "mean_difference": -0.0133, "mean_absolute_difference_as_percent_of_the_mean_size": 11.1, "mean_absolute_difference_in_changes_between_members_as_percent_of_their_mean_size": 56.2}, "HSE06-D3 against r²SCAN+rVV10": {"on_each_member's_sign": {"agree": 3, "disagree": 0}, "on_each_pair's_order": {"agree": 2, "disagree": 0, "too_close_to_tell": 1}, "mean_difference": -0.103, "mean_absolute_difference_as_percent_of_the_mean_size": 34.4, "mean_absolute_difference_in_changes_between_members_as_percent_of_their_mean_size": 87.5}, "ωB97M-V against r²SCAN+rVV10": {"on_each_member's_sign": {"agree": 3, "disagree": 0}, "on_each_pair's_order": {"agree": 2, "disagree": 0, "too_close_to_tell": 1}, "mean_difference": -0.0133, "mean_absolute_difference_as_percent_of_the_mean_size": 26.7, "mean_absolute_difference_in_changes_between_members_as_percent_of_their_mean_size": 118.7}}}]}